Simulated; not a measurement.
{"material": "P-3m1 TiSe₂(0001) on R-3c NdAlO₃(0001)", "family": "metals on semiconductors and insulators", "design": {"substrate": "NdAlO3", "film": "TiSe2", "fit": 1}, "method": "One abrupt interface between two stoichiometric slabs in vacuum, at 0 K, with the film strained to the substrate. Indices are on the axes of each space group's standard setting. Each crystal was relaxed beforehand in r²SCAN+rVV10 in VASP. The learned potential PET-MAD ranked its faces and endings, and with D3 chose the arrangement, and but for magnetic metals and some other magnets set the film's thinning and inner displacements and each slab's far face, which DFT holds as they are. r²SCAN+rVV10 in our DFT code (PAW, 480 eV, dipole correction) relaxed up to 6 Å on each side of the interface, and the same atoms of each slab alone, for up to three pairs of endings. The values are those of the pair with the highest work of separation less the cost of its two cuts, which is the potential's less what the bare slabs gain in DFT. Band edges are those of the unstrained bulk crystals in HSE06, plus any spin–orbit shift from r²SCAN in VASP, lined up by the atoms' potentials in each slab's middle, and followed to the interface along any field there.", "check_against_measurements": {"summary": "The barriers were compared with published measurements on 249 pairs, whatever face was measured and with a pair's two barriers related by its measured gap, and were 0.45 eV off for electrons and 0.53 for holes (root mean square), with the largest misses on wide gaps. Their differences between two substrates under one metal beat predicting none, though for electrons only narrowly without the gaps of over 5 eV, but those between two metals on one substrate didn't: they were 0.44 eV off against 0.38, though 70% of those measured at 0.2 eV or more had the right sign. The works were compared with those of 62 pairs, mostly from liquid drops on ceramics or glass and then raised by 28% (the median by which the solid metals' calculated surface energies exceed their liquids' measured surface tensions), and were 0.76 J/m² too high on average, most of all on nitrides, SiC and diamond, and their differences were worse than predicting none (1.04 against 0.54 J/m²). The dipole is unchecked. Where two metals' barriers were calculated to differ by 0.65 eV or more, the measured difference was typically a third of that, so a ranking of metals is the calculation's, and may not hold in real contacts. The 25 electron barriers that were calculated at 0.6 eV or less, with 1.5 eV or more for holes, were 0.5 eV too low on average. About a fifth of the library was added after this comparison: most of its magnets, ordered alloys and semimetals, every crystal of over 24 atoms, and those with Pr, Nd or a noble gas. Eleven electron barriers with those metals, seven of them Cr's, were then 0.77 eV off, or 0.43 without Cr on BN, which was 2.2 eV too low. Three more were stopped unfinished.", "properties": {"electron barrier": {"bar": "missed, with an error in a change of substrate of 0.63 eV, against a bar of 0.40 and 1.31 for predicting no change", "least_change_taken_as_resolved": "0.65 eV"}, "hole barrier": {"bar": "missed, with an error in a change of substrate of 0.80 eV, against a bar of 0.40 and 1.71 for predicting no change", "least_change_taken_as_resolved": "0.8 eV"}}, "failed": {"a barrier's change between two metals on one substrate": "an error of 0.44 eV, against a bar of 0.40 and 0.38 for predicting no change", "work of separation": "an error in a change of 1.04 J/m², against a bar of 0.45 and 0.54 for predicting no change"}}, "known_limit": "Against measurements of liquid metals on crystals with a gap, this method's works of separation did worse than predicting no change. They are those of ideal, clean faces, and can be many times the measured ones, above all on diamond, SiC and nitrides.", "warnings": ["The 4f electrons of Nd are held in the core, as for a trivalent atom, by pslibrary's PAW files with an added f projector that was set by agreement with VASP.", "In real NdAlO₃, 4f levels can lie inside this gap, which may then be narrower by half an eV or more, and neither code has them.", "Nothing tests how far the two crystals would react in time, or whether this interface could be grown. Other faces, endings or oxygen contents can give very different values."], "caution": "Some of these results are doubtful; see the notes after them.", "substrate": {"formula": "NdAlO3", "space_group": "R-3c", "lattice_lengths_A": [5.316, 5.316, 12.875], "face": "(0001)", "cells_in_the_ending": 2, "outer_planes_before_relaxing": "NdO₃, Al₂ at 1.1 Å, Nd₂O₆ at 2.1 Å", "on_the_relaxed_bare_face": "each element's outermost atom lies at a depth of 0.0 Å for O, 0.3 Å for Nd and 1.4 Å for Al", "hse06_gap_eV": 5.68, "r2scan_rvv10_gap_without_spin_orbit_coupling_eV": 4.71, "spin_orbit_coupling_included": true, "bare_ionisation_energy_eV": 7.6, "bare_electron_affinity_eV": 1.93}, "film": {"formula": "TiSe2", "space_group": "P-3m1", "lattice_lengths_A": [3.546, 3.546, 6.074], "face": "(0001)", "cells_in_the_ending": 1, "outer_planes_before_relaxing": "Se, Ti at 1.5 Å", "on_the_relaxed_bare_face": "each element's outermost atom lies at a depth of 0.0 Å for Se and 1.5 Å for Ti", "note": "The lattice lengths are the unstrained crystal's, and the bare levels the strained film's.", "bare_work_function_eV": 5.5}, "fit": "9 cells of TiSe₂(0001) on 4 of NdAlO₃(0001), with [2-1-10] along [11-20], in 97.9 Å² and 234 atoms; the film is strained by −0.1% and −0.1% in the plane and +0.6% along its normal", "values": {"electron_barrier_eV": 3.56, "hole_barrier_eV": 2.11, "work_of_separation_J_per_m2": 0.35, "shortest_distance_across_A": 2.89, "interface_dipole_eV": 0.01}, "standard_errors": {}, "definitions": {"electron_barrier_eV": "The substrate's conduction edge less the Fermi level.", "hole_barrier_eV": "The Fermi level less the substrate's valence edge.", "work_of_separation_J_per_m2": "The energy to part the interface into two relaxed slabs, with the film still strained.", "shortest_distance_across_A": "The shortest distance between an atom of the substrate and one of the film.", "interface_dipole_eV": "How far joining raises the film's levels against the substrate's, from where a common vacuum level puts them."}, "search": ["the learned potential PET-MAD, with D3's dispersion, relaxed 32 placings, and has a work of separation of 0.50 J/m² for this one", "NdAlO₃(0001) is made neutral by a partly filled outer plane, and ends, before relaxing and in 2 cells of its face, in NdO₃, Al₂ at 1.1 Å, Nd₂O₆ at 2.1 Å", "TiSe₂ ends, before relaxing and in one cell of its face, in Se, Ti at 1.5 Å", "the potential has no spin, and was given La in place of Nd"], "other_endings": [], "bonding": "shortest distance across 2.89 Å (Se–O, the film's atom first); contacts within 1.17 times their covalent radii and 0.7 Å of both atoms' shortest: Se–Nd 4.1 per nm² at 3.18–3.49 Å", "structure": {"cell_A": [[-10.633, 0.0, 0.0], [5.316, -9.208, 0.0], [0.0, 0.0, 44.8]], "symbols": "Nd O O O Al Al Nd O O O Nd O O O Al Al Nd O O O Nd O O O Al Al Nd O O O Nd O O O Al Al Nd O O O Nd O O O Al Al Nd O O O Nd O O O Al Al Nd O O O Nd O O O Al Al Nd O O O Nd O O O Al Al Nd O O O Nd O O O Al Al O O Nd O Nd O O O Al Al Nd O O O Nd O O O Al Al Nd O O O Nd O O O Al Al Nd O O O Nd O O O Al Al Nd O O O Nd O O O Al Al Nd O O O Nd O O O Al Al Nd O O O Nd O O O Al Al Nd O O O Nd O O O Al Al Nd O O O Nd O O O Al Al O O Nd O Se Ti Se Se Ti Se Se Ti Se Se Ti Se Se Ti Se Se Ti Se Se Ti Se Se Ti Se Se Ti Se Se Ti Se Se Ti Se Se Ti Se Se Ti Se Se Ti Se Se Ti Se Se Ti Se Se Ti Se Se Ti Se", "substrate_atoms": 180, "positions_from_the_learned_potential_A": [[-2.63, -7.53, 6.77], [-6.59, -4.88, 7.07], [-3.89, -5.53, 6.94], [-3.24, -2.03, 6.52], [-0.03, -6.19, 8.06], [-5.34, -5.9, 7.96], [-7.93, -4.61, 8.94], [-1.46, -6.77, 8.98], [-4.08, -7.12, 8.92], [-5.06, -4.61, 9.19], [-2.69, -4.61, 9.02], [-6.62, -6.8, 8.95], [-1.43, -2.45, 8.92], [0.16, -4.63, 8.86], [-2.68, -7.66, 10.11], [0.03, -3.08, 9.93], [0.04, -6.11, 11.19], [-6.58, -3.96, 11.19], [-3.89, -3.59, 11.21], [-2.88, -6.08, 11.12], [-5.36, -6.17, 11.15], [-1.25, -3.99, 11.11], [1.38, -3.72, 11.14], [-0.15, -1.54, 11.11], [-7.97, -4.6, 12.23], [-2.67, -4.59, 12.23], [-2.66, -7.67, 13.34], [1.2, -5.15, 13.34], [-1.45, -5.59, 13.34], [-2.41, -3.07, 13.34], [0.0, -3.07, 13.34], [-4.11, -5.15, 13.34], [-6.77, -5.59, 13.34], [-5.07, -7.67, 13.34], [0.0, -6.14, 14.41], [-5.32, -6.14, 14.41], [-7.97, -4.6, 15.48], [-3.86, -2.52, 15.48], [-1.2, -2.08, 15.48], [-0.25, -4.6, 15.48], [-2.66, -4.6, 15.48], [-6.52, -7.12, 15.48], [-3.86, -6.69, 15.48], [-5.57, -4.6, 15.48], [-2.66, -7.67, 16.56], [0.0, -3.07, 16.56], [-0.0, -6.14, 17.63], [-4.11, -8.22, 17.63], [1.2, -4.05, 17.63], [0.25, -1.53, 17.63], [-5.32, -6.14, 17.63], [-1.45, -3.62, 17.63], [-4.11, -4.05, 17.63], [-2.41, -6.14, 17.63], [-7.97, -4.6, 18.7], [-2.66, -4.6, 18.7], [-2.66, -7.67, 19.77], [-1.2, -0.98, 19.77], [-6.52, -5.15, 19.77], [-5.57, -7.67, 19.77], [0.0, -3.07, 19.77], [-3.86, -5.59, 19.77], [-1.2, -5.15, 19.77], [-2.91, -3.07, 19.77], [0.01, -6.16, 20.89], [-5.32, -6.14, 20.9], [-7.93, -4.57, 21.97], [-1.42, -6.75, 21.99], [-4.05, -7.03, 21.96], [-5.16, -4.6, 22.0], [-2.69, -4.63, 21.93], [3.91, -6.78, 21.91], [-1.42, -2.57, 21.87], [0.23, -4.67, 21.99], [-5.34, -3.06, 23.2], [0.02, -3.09, 23.01], [-2.62, -1.51, 24.12], [-6.67, -3.95, 24.16], [-3.89, -3.68, 24.22], [-2.83, -6.11, 24.22], [-5.36, -6.15, 24.18], [-1.22, -3.98, 24.09], [1.43, -3.63, 24.18], [-0.26, -1.5, 23.87], [2.69, -4.86, 25.13], [-2.62, -4.57, 25.04], [1.24, -5.25, 26.15], [-2.03, -4.25, 26.59], [0.0, -3.27, 26.59], [-6.71, -5.88, 26.0], [-5.29, -2.92, 6.77], [-9.25, -0.28, 7.07], [-6.55, -0.93, 6.94], [-0.58, -6.64, 6.52], [-2.68, -1.58, 8.06], [-8.0, -1.29, 7.96], [-10.59, -0.01, 8.94], [-4.12, -2.17, 8.98], [-6.74, -2.52, 8.92], [-7.72, -0.01, 9.19], [-5.35, -0.01, 9.02], [-9.28, -2.19, 8.95], [1.23, -7.05, 8.92], [-2.5, -0.03, 8.86], [-5.34, -3.05, 10.11], [2.68, -7.69, 9.93], [-2.62, -1.5, 11.19], [-3.92, -8.56, 11.19], [-1.23, -8.19, 11.21], [-5.54, -1.48, 11.12], [-8.02, -1.57, 11.15], [1.41, -8.6, 11.11], [4.04, -8.33, 11.14], [2.51, -6.14, 11.11], [-5.32, -9.21, 12.23], [-0.01, -9.19, 12.23], [-5.32, -3.07, 13.34], [-1.45, -0.55, 13.34], [-4.11, -0.98, 13.34], [0.25, -7.67, 13.34], [2.66, -7.67, 13.34], [-6.77, -0.55, 13.34], [-9.43, -0.98, 13.34], [-7.72, -3.07, 13.34], [-2.66, -1.53, 14.41], [-7.97, -1.53, 14.41], [-5.32, -9.21, 15.48], [-1.2, -7.12, 15.48], [1.45, -6.69, 15.48], [2.41, -9.21, 15.48], [-0.0, -9.21, 15.48], [-9.18, -2.52, 15.48], [-6.52, -2.08, 15.48], [-2.91, -9.21, 15.48], [-5.32, -3.07, 16.56], [2.66, -7.67, 16.56], [-2.66, -1.53, 17.63], [-6.77, -3.62, 17.63], [3.86, -8.66, 17.63], [2.91, -6.14, 17.63], [-7.97, -1.53, 17.63], [1.2, -8.22, 17.63], [-1.45, -8.66, 17.63], [-5.07, -1.53, 17.63], [-5.32, -9.21, 18.7], [-0.0, -9.21, 18.7], [-5.32, -3.07, 19.77], [1.45, -5.59, 19.77], [-9.18, -0.55, 19.77], [-8.23, -3.07, 19.77], [2.66, -7.67, 19.77], [-6.52, -0.98, 19.77], [-3.86, -0.55, 19.77], [-0.25, -7.67, 19.77], [-2.65, -1.55, 20.89], [-7.97, -1.54, 20.9], [-5.28, -9.18, 21.97], [-4.08, -2.14, 22.01], [-6.7, -2.42, 21.97], [-7.83, -0.0, 21.99], [-5.35, -0.02, 21.93], [1.26, -2.19, 21.92], [1.23, -7.17, 21.88], [-2.42, -0.05, 21.98], [-2.69, -7.67, 23.18], [2.68, -7.7, 23.01], [0.04, -6.12, 24.14], [-4.01, -8.56, 24.17], [-1.24, -8.29, 24.16], [-5.5, -1.51, 24.29], [-8.04, -1.53, 24.21], [1.45, -8.61, 24.08], [4.1, -8.23, 24.16], [2.39, -6.12, 23.88], [-0.01, -0.26, 25.14], [0.02, -9.13, 25.04], [-1.51, -0.63, 26.11], [0.5, -8.53, 26.54], [2.62, -7.78, 26.56], [-9.42, -1.29, 26.03], [0.1, -1.9, 38.28], [0.1, -3.95, 36.77], [-1.67, -2.92, 35.24], [0.14, -1.89, 32.31], [0.08, -3.98, 30.81], [-1.68, -2.88, 29.31], [-3.44, -1.9, 38.28], [-3.44, -3.95, 36.77], [-5.21, -2.92, 35.24], [-3.46, -1.9, 32.31], [-3.45, -3.96, 30.77], [-5.21, -2.92, 29.24], [-6.98, -1.9, 38.28], [-6.99, -3.95, 36.77], [-8.76, -2.92, 35.24], [-7.01, -1.9, 32.27], [-6.96, -3.97, 30.74], [-8.76, -2.92, 29.23], [3.65, -8.03, 38.28], [-1.67, -0.88, 36.77], [1.88, -9.06, 35.24], [3.66, -8.0, 32.33], [-1.64, -0.87, 30.89], [1.88, -9.08, 29.33], [0.1, -8.03, 38.28], [-5.22, -0.88, 36.77], [-1.67, -9.06, 35.24], [0.07, -8.03, 32.29], [-5.24, -0.9, 30.78], [-1.66, -9.06, 29.22], [-3.44, -8.03, 38.28], [-8.76, -0.88, 36.77], [-5.21, -9.06, 35.24], [-3.44, -8.02, 32.27], [-8.76, -0.86, 30.73], [-5.24, -9.05, 29.22], [1.88, -4.97, 38.28], [1.87, -7.02, 36.77], [0.11, -5.99, 35.24], [1.88, -4.94, 32.31], [1.84, -7.02, 30.84], [0.12, -5.98, 29.23], [-1.67, -4.97, 38.28], [-1.67, -7.02, 36.77], [-3.44, -5.99, 35.24], [-1.68, -4.98, 32.29], [-1.68, -7.03, 30.71], [-3.44, -5.97, 29.22], [-5.21, -4.97, 38.28], [-5.22, -7.02, 36.77], [-6.98, -5.99, 35.24], [-5.23, -4.97, 32.28], [-5.19, -7.04, 30.74], [-7.0, -6.0, 29.25]], "relaxed_positions_A": [[-2.63, -7.53, 6.77], [-6.59, -4.88, 7.07], [-3.89, -5.53, 6.94], [-3.24, -2.03, 6.52], [-0.03, -6.19, 8.06], [-5.34, -5.9, 7.96], [-7.93, -4.61, 8.94], [-1.46, -6.77, 8.98], [-4.08, -7.12, 8.92], [-5.06, -4.61, 9.19], [-2.69, -4.61, 9.02], [-6.62, -6.8, 8.95], [-1.43, -2.45, 8.92], [0.16, -4.63, 8.86], [-2.68, -7.66, 10.11], [0.03, -3.08, 9.93], [0.04, -6.11, 11.19], [-6.58, -3.96, 11.19], [-3.89, -3.59, 11.21], [-2.88, -6.08, 11.12], [-5.36, -6.17, 11.15], [-1.25, -3.99, 11.11], [1.38, -3.72, 11.14], [-0.15, -1.54, 11.11], [-7.97, -4.6, 12.23], [-2.67, -4.59, 12.23], [-2.66, -7.67, 13.34], [1.2, -5.15, 13.34], [-1.45, -5.59, 13.34], [-2.41, -3.07, 13.34], [0.0, -3.07, 13.34], [-4.11, -5.15, 13.34], [-6.77, -5.59, 13.34], [-5.07, -7.67, 13.34], [0.0, -6.14, 14.41], [-5.32, -6.14, 14.41], [-7.97, -4.6, 15.48], [-3.86, -2.52, 15.48], [-1.2, -2.08, 15.48], [-0.25, -4.6, 15.48], [-2.66, -4.6, 15.48], [-6.52, -7.12, 15.48], [-3.86, -6.69, 15.48], [-5.57, -4.6, 15.48], [-2.66, -7.67, 16.56], [0.0, -3.07, 16.56], [0.0, -6.14, 17.63], [-4.11, -8.22, 17.63], [1.2, -4.05, 17.63], [0.25, -1.53, 17.63], [-5.32, -6.14, 17.63], [-1.45, -3.62, 17.63], [-4.11, -4.05, 17.63], [-2.41, -6.14, 17.63], [-7.97, -4.6, 18.7], [-2.66, -4.6, 18.7], [-2.66, -7.67, 19.77], [-1.2, -0.98, 19.77], [-6.52, -5.15, 19.77], [-5.57, -7.67, 19.77], [0.0, -3.07, 19.77], [-3.86, -5.59, 19.77], [-1.2, -5.15, 19.77], [-2.91, -3.07, 19.77], [0.01, -6.16, 20.85], [-5.31, -6.14, 20.85], [-7.92, -4.57, 21.93], [-1.45, -6.69, 21.96], [-4.07, -7.07, 21.92], [-5.1, -4.6, 21.97], [-2.7, -4.64, 21.88], [3.89, -6.72, 21.89], [-1.45, -2.62, 21.86], [0.3, -4.66, 21.96], [-5.34, -3.04, 23.15], [0.03, -3.1, 22.96], [-2.6, -1.53, 23.99], [-6.63, -4.02, 24.06], [-3.84, -3.61, 24.13], [-2.92, -6.09, 24.18], [-5.35, -6.14, 24.06], [-1.16, -4.05, 24.07], [1.48, -3.58, 24.12], [-0.29, -1.52, 23.83], [2.71, -4.86, 25.07], [-2.63, -4.56, 24.99], [1.24, -5.21, 26.07], [-2.06, -4.16, 26.53], [0.04, -3.27, 26.29], [-6.68, -5.88, 25.93], [-5.29, -2.92, 6.77], [-9.25, -0.28, 7.07], [-6.55, -0.93, 6.94], [-0.58, -6.64, 6.52], [-2.68, -1.58, 8.06], [-8.0, -1.29, 7.96], [-10.59, -0.01, 8.94], [-4.12, -2.17, 8.98], [-6.74, -2.52, 8.92], [-7.72, -0.01, 9.19], [-5.35, -0.01, 9.02], [-9.28, -2.19, 8.95], [1.23, -7.05, 8.92], [-2.5, -0.03, 8.86], [-5.34, -3.05, 10.11], [2.68, -7.69, 9.93], [-2.62, -1.5, 11.19], [-3.92, -8.56, 11.19], [-1.23, -8.19, 11.21], [-5.54, -1.48, 11.12], [-8.02, -1.57, 11.15], [1.41, -8.6, 11.11], [4.04, -8.33, 11.14], [2.51, -6.14, 11.11], [-5.32, -9.21, 12.23], [-0.01, -9.19, 12.23], [-5.32, -3.07, 13.34], [-1.45, -0.55, 13.34], [-4.11, -0.98, 13.34], [0.25, -7.67, 13.34], [2.66, -7.67, 13.34], [-6.77, -0.55, 13.34], [-9.43, -0.98, 13.34], [-7.72, -3.07, 13.34], [-2.66, -1.53, 14.41], [-7.97, -1.53, 14.41], [-5.32, -9.21, 15.48], [-1.2, -7.12, 15.48], [1.45, -6.69, 15.48], [2.41, -9.21, 15.48], [0.0, -9.21, 15.48], [-9.18, -2.52, 15.48], [-6.52, -2.08, 15.48], [-2.91, -9.21, 15.48], [-5.32, -3.07, 16.56], [2.66, -7.67, 16.56], [-2.66, -1.53, 17.63], [-6.77, -3.62, 17.63], [3.86, -8.66, 17.63], [2.91, -6.14, 17.63], [-7.97, -1.53, 17.63], [1.2, -8.22, 17.63], [-1.45, -8.66, 17.63], [-5.07, -1.53, 17.63], [-5.32, -9.21, 18.7], [0.0, -9.21, 18.7], [-5.32, -3.07, 19.77], [1.45, -5.59, 19.77], [-9.18, -0.55, 19.77], [-8.23, -3.07, 19.77], [2.66, -7.67, 19.77], [-6.52, -0.98, 19.77], [-3.86, -0.55, 19.77], [-0.25, -7.67, 19.77], [-2.65, -1.55, 20.85], [-7.97, -1.54, 20.86], [-5.25, -9.18, 21.92], [-4.11, -2.08, 21.98], [-6.72, -2.46, 21.93], [-7.78, 0.0, 21.96], [-5.37, -0.03, 21.88], [1.23, -2.14, 21.89], [1.2, -7.22, 21.87], [-2.35, -0.05, 21.94], [-2.69, -7.65, 23.12], [2.69, -7.71, 22.95], [0.04, -6.13, 24.03], [-3.98, -8.61, 24.07], [-1.18, -8.22, 24.06], [-5.6, -1.49, 24.24], [-8.04, -1.51, 24.08], [1.51, -8.7, 24.05], [4.13, -8.19, 24.11], [2.35, -6.15, 23.87], [0.01, -0.27, 25.08], [0.01, -9.12, 24.98], [-1.51, -0.63, 26.02], [0.47, -8.4, 26.44], [2.66, -7.81, 26.23], [-9.4, -1.27, 25.96], [0.11, -1.87, 38.14], [0.11, -3.92, 36.62], [-1.66, -2.89, 35.1], [0.16, -1.86, 32.07], [0.1, -3.92, 30.55], [-1.66, -2.84, 29.07], [-3.43, -1.87, 38.14], [-3.43, -3.92, 36.62], [-5.2, -2.89, 35.1], [-3.44, -1.86, 32.06], [-3.42, -3.9, 30.52], [-5.19, -2.88, 28.98], [-6.98, -1.87, 38.14], [-6.98, -3.92, 36.62], [-8.75, -2.89, 35.1], [-6.98, -1.87, 32.02], [-6.94, -3.91, 30.5], [-8.74, -2.88, 28.99], [3.66, -8.0, 38.14], [-1.66, -0.85, 36.62], [1.89, -9.03, 35.1], [3.68, -7.97, 32.09], [-1.63, -0.81, 30.64], [1.92, -9.04, 29.08], [0.11, -8.0, 38.14], [-5.21, -0.85, 36.62], [-1.66, -9.03, 35.1], [0.1, -8.0, 32.04], [-5.22, -0.82, 30.52], [-1.64, -9.02, 28.97], [-3.43, -8.0, 38.14], [-8.75, -0.85, 36.62], [-5.2, -9.03, 35.1], [-3.42, -7.99, 32.04], [-8.74, -0.82, 30.51], [-5.21, -9.02, 29.01], [1.89, -4.94, 38.14], [1.88, -6.99, 36.62], [0.11, -5.96, 35.1], [1.9, -4.92, 32.06], [1.87, -6.95, 30.57], [0.13, -5.95, 29.01], [-1.66, -4.94, 38.14], [-1.66, -6.99, 36.62], [-3.43, -5.96, 35.1], [-1.66, -4.94, 32.04], [-1.67, -6.98, 30.48], [-3.42, -5.94, 28.98], [-5.2, -4.94, 38.14], [-5.21, -6.99, 36.62], [-6.97, -5.96, 35.1], [-5.2, -4.92, 32.03], [-5.18, -6.97, 30.52], [-6.98, -5.96, 29.02]], "largest_force_eV_per_A": 0.069}, "notes_on_the_results": {"warnings": ["NdAlO₃'s bare levels, and so the dipole, are those of its partly filled plane, and may be far from a real surface's. So may the line-up, where the crystals hardly bond.", "TiSe₂ has few states at its Fermi level, which its faces, strain or doping can therefore move, and it's calculated without spin–orbit coupling."]}, "run_times": ["structure search with the learned potential PET-MAD and D3 (234 atoms): 846 s on 16 vCPUs (AMD EPYC).", "r²SCAN+rVV10 potentials and edges of a bulk crystal in our DFT code (10 atoms): 5 s on 16 vCPUs (AMD EPYC).", "HSE06 band edges of a bulk crystal in our DFT code (10 atoms): 22 s on 16 vCPUs (AMD EPYC).", "r²SCAN+rVV10 relaxation of a slab in our DFT code, 3 runs (54 to 234 atoms): 70 to 1,573 s each on 16 vCPUs (AMD EPYC, Intel Xeon).", "r²SCAN+rVV10 single point of a slab in our DFT code (234 atoms): 553 s on 60 vCPUs (Intel Xeon).", "r²SCAN+rVV10 single point of a slab in our DFT code, 2 runs (54 to 180 atoms): 80 to 258 s each on 16 vCPUs (AMD EPYC)."]}